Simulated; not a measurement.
{"formula": "Cs6AlAs3", "space_group": "P2_1/m", "property": "orbital make-up of the electronic states", "method": {"name": "r²SCAN+rVV10, with Löwdin's projections of the states", "program": "our DFT code", "known_error": "In our tests on 61 crystals, our DFT code and VASP agreed within 0.05 eV on a centre and 1 point on a share nine times in ten, but another choice of orbitals often changes a share by 10 to 60% of itself, and typically moves a centre by 0.1 eV, or by 0.3 for an early metal's d and 0.7 for a metal's p."}, "notes": ["Our DFT code projects the states on free atoms' orbitals, made orthogonal by Löwdin's method, and our own script averages over energy, so counts and shares are approximate.", "A shell's centre is the mean energy of the middle 80% of its filled states, over all its element's atoms, and its marks are the means around their 10% and 90% points. Its count includes its share of the bonds, so a formally empty shell has one too.", "Energies are from the valence-band top, and states are counted down to −17 eV. A shell may have gaps between its marks, so its centre is a mean and needn't be a level. Weight in a distant band can pull a mark far out, and the centre too.", "The shares of the highest filled and the lowest empty state are means over any states that are degenerate with them. Those within 0.3 eV can differ, since a flatter band nearby can outweigh that state.", "The empty d shell of Cs isn't projected on, so the other atoms' shares take in part of that weight.", "These states are calculated without spin–orbit coupling, which would split Cs 5p.", "The remaining notes are on the crystal's structure and ground state.", "The gap in r²SCAN+rVV10 is typically 20 to 30% too narrow, by our tests."], "caution": "Some of these results are doubtful; see the notes after them.", "values": {"filled_shells": {"Cs 5p": {"electrons_per_atom": 5.9, "centre_eV": -9.89, "lower_mark_eV": -10.8, "upper_mark_eV": -9.0}, "Al 3p": {"electrons_per_atom": 2.0, "centre_eV": null, "lower_mark_eV": null, "upper_mark_eV": -1.3}, "As 4s": {"electrons_per_atom": 1.7, "centre_eV": -9.21, "lower_mark_eV": -10.6, "upper_mark_eV": -7.2}, "As 4p": {"electrons_per_atom": 4.6, "centre_eV": -0.92, "lower_mark_eV": -2.7, "upper_mark_eV": -0.3}}, "shares_within_0.3_eV_of_the_valence_band_top_percent": {"As 4p": 87, "the rest": 12}, "shares_within_0.3_eV_of_the_conduction_band_bottom_percent": {"Al 3p": 20, "As 4p": 7, "As 4s": 6, "the rest": 68}, "shares_of_the_highest_filled_state_percent": {"As 4p": 89, "the rest": 10}, "shares_of_the_lowest_empty_state_percent": {"As 4s": 18, "As 4p": 3, "the rest": 79}}, "structure": {"cell": {"a": 10.245, "b": 6.253, "c": 11.94, "beta": 101.23}, "sites": [["Cs", "2e", 0.042, 0.25, 0.077], ["Cs", "2e", 0.0549, 0.25, 0.4491], ["Cs", "2e", 0.3696, 0.25, 0.983], ["Cs", "2e", 0.3864, 0.25, 0.3238], ["Cs", "2e", 0.4009, 0.25, 0.6356], ["Cs", "2e", 0.7476, 0.25, 0.2183], ["Al", "2e", 0.8272, 0.25, 0.7222], ["As", "2e", 0.0682, 0.25, 0.7677], ["As", "2e", 0.695, 0.25, 0.8743], ["As", "2e", 0.7144, 0.25, 0.5235]], "relaxed_in": "r²SCAN+rVV10", "starting_structure": "a guess, made by putting other elements into another crystal's structure, and relaxing or resizing it with learned potentials"}, "ground_state": {"method": "r²SCAN+rVV10", "program": "our DFT code", "energy_above_hull_meV_per_atom": 0, "magnetic_order": "none"}, "notes_on_the_results": {"notes": ["Part of Al 3p lies far down, among the s bands, which pull its lower mark down to −9.9 eV, and can pull its centre too, which comes out at −3.74 eV, so neither is given as a value.", "The highest energy at which Cs 5p holds most of the states is −8.75 eV, and the next band begins 4.85 eV above that.", "The rest of the states lies in shells that aren't named, such as most elements' outer s, or in no orbital, as between the atoms. At the conduction-band bottom it is so large that the named shells are a poor description. Most metals' empty p shells aren't projected on, so their neighbours' counts and shares take in part of that weight."]}, "run_times": {"this_property": ["Our DFT code, r²SCAN+rVV10 single point with density of states (20 atoms, 36 k-points, 270-point k-mesh for the density of states): 2.1 min on 16 vCPUs (Intel Xeon)."]}}